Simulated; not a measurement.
{"series": "Adsorption of CO2 on layered materials", "what_changes": "the material", "about": "These values are gathered from the members' own records, and the series may have further members that aren't given here. A pair of members is compared in the methods that have both. The methods disagree on it if two put it in opposite orders, each by more than any stated margin, and it's otherwise too close to tell if one is within that margin. Signs are counted likewise. A percentage is null where the mean size is within the margin. Agreement between methods doesn't show that they're right.", "quantities": [{"quantity": "adsorption energy, in eV", "methods_and_checks": ["Plane-wave PAW DFT, with one adsorbate in a periodic slab's cell. A learned potential proposed the poses, r²SCAN+rVV10 relaxed the best, and the other functionals took its lowest structure, which they relaxed again on metals and left as it was elsewhere, so another form may be lower in them. Each value is for the lowest structure found in which the adsorbate stays whole, counted from the clean slab and the free adsorbate, and is negative for binding. A member that reacted in every start, or in effect in its lowest structure, is missing. Reactions weren't searched for and no barrier was calculated, so a member with no remark on a lower product may be only metastable too. Members can also differ in their cell, as each one's coverage shows, and unlike surfaces in their slab's thickness and in how fully they're ended."], "members": [{"member": "a free monolayer of h-BN", "note": "0.7 per nm²; no bond to the surface; its class is unchecked against measurements", "r²SCAN+rVV10": -0.18, "rev-vdW-DF2": -0.15, "RPBE-D3": -0.16, "HSE06-D3": -0.16, "ωB97M-V": -0.19}, {"member": "a free monolayer of MoS₂", "note": "0.7 per nm²; no bond to the surface; its class is unchecked against measurements", "r²SCAN+rVV10": -0.18, "rev-vdW-DF2": -0.15, "RPBE-D3": -0.18, "HSE06-D3": -0.22, "ωB97M-V": -0.2}, {"member": "a free monolayer of WS₂", "note": "0.7 per nm²; no bond to the surface; its class is unchecked against measurements", "r²SCAN+rVV10": -0.18, "rev-vdW-DF2": -0.15, "RPBE-D3": -0.18, "HSE06-D3": -0.23, "ωB97M-V": -0.2}, {"member": "a free monolayer of WSe₂", "note": "0.7 per nm²; no bond to the surface; its class is unchecked against measurements", "r²SCAN+rVV10": -0.18, "rev-vdW-DF2": -0.15, "RPBE-D3": -0.19, "HSE06-D3": -0.24, "ωB97M-V": -0.2}], "agreement": {"margin": 0.05, "all methods": {"on_each_member's_sign": {"agree": 4, "disagree": 0}, "on_each_pair's_order": {"agree": 0, "disagree": 0, "too_close_to_tell": 6}}, "rev-vdW-DF2 against r²SCAN+rVV10": {"on_each_member's_sign": {"agree": 4, "disagree": 0}, "on_each_pair's_order": {"agree": 0, "disagree": 0, "too_close_to_tell": 6}, "mean_difference": 0.03, "mean_absolute_difference_as_percent_of_the_mean_size": 16.7, "mean_absolute_difference_in_changes_between_members_as_percent_of_their_mean_size": null}, "RPBE-D3 against r²SCAN+rVV10": {"on_each_member's_sign": {"agree": 4, "disagree": 0}, "on_each_pair's_order": {"agree": 0, "disagree": 0, "too_close_to_tell": 6}, "mean_difference": 0.0025, "mean_absolute_difference_as_percent_of_the_mean_size": 4.2, "mean_absolute_difference_in_changes_between_members_as_percent_of_their_mean_size": null}, "HSE06-D3 against r²SCAN+rVV10": {"on_each_member's_sign": {"agree": 4, "disagree": 0}, "on_each_pair's_order": {"agree": 0, "disagree": 0, "too_close_to_tell": 6}, "mean_difference": -0.0325, "mean_absolute_difference_as_percent_of_the_mean_size": 23.6, "mean_absolute_difference_in_changes_between_members_as_percent_of_their_mean_size": null}, "ωB97M-V against r²SCAN+rVV10": {"on_each_member's_sign": {"agree": 4, "disagree": 0}, "on_each_pair's_order": {"agree": 0, "disagree": 0, "too_close_to_tell": 6}, "mean_difference": -0.0175, "mean_absolute_difference_as_percent_of_the_mean_size": 9.7, "mean_absolute_difference_in_changes_between_members_as_percent_of_their_mean_size": null}}}]}